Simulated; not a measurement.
{"material": "R-3m Sb(0001) on Pbam Ca₂SnO₄(010)", "family": "metals on semiconductors and insulators", "design": {"substrate": "Ca2SnO4", "film": "Sb", "fit": 1}, "method": "One abrupt interface between two stoichiometric slabs in vacuum, at 0 K, with the film strained to the substrate. Indices are on the axes of each space group's standard setting. Each crystal was relaxed beforehand in r²SCAN+rVV10 in VASP. The learned potential PET-MAD ranked its faces and endings, and with D3 chose the arrangement, and but for magnetic metals and some other magnets set the film's thinning and inner displacements and each slab's far face, which DFT holds as they are. r²SCAN+rVV10 in our DFT code (PAW, 480 eV, dipole correction) relaxed up to 6 Å on each side of the interface, and the same atoms of each slab alone, for up to three pairs of endings. The values are those of the pair with the highest work of separation less the cost of its two cuts, which is the potential's less what the bare slabs gain in DFT. Band edges are those of the unstrained bulk crystals in HSE06, plus any spin–orbit shift from r²SCAN in VASP, lined up by the atoms' potentials in each slab's middle, and followed to the interface along any field there.", "check_against_measurements": {"summary": "The barriers were compared with published measurements on 249 pairs, whatever face was measured and with a pair's two barriers related by its measured gap, and were 0.45 eV off for electrons and 0.53 for holes (root mean square), with the largest misses on wide gaps. Their differences between two substrates under one metal beat predicting none, though for electrons only narrowly without the gaps of over 5 eV, but those between two metals on one substrate didn't: they were 0.44 eV off against 0.38, though 70% of those measured at 0.2 eV or more had the right sign. The works were compared with those of 62 pairs, mostly from liquid drops on ceramics or glass and then raised by 28% (the median by which the solid metals' calculated surface energies exceed their liquids' measured surface tensions), and were 0.76 J/m² too high on average, most of all on nitrides, SiC and diamond, and their differences were worse than predicting none (1.04 against 0.54 J/m²). The dipole is unchecked. Where two metals' barriers were calculated to differ by 0.65 eV or more, the measured difference was typically a third of that, so a ranking of metals is the calculation's, and may not hold in real contacts. The 25 electron barriers that were calculated at 0.6 eV or less, with 1.5 eV or more for holes, were 0.5 eV too low on average. About a fifth of the library was added after this comparison: most of its magnets, ordered alloys and semimetals, every crystal of over 24 atoms, and those with Pr, Nd or a noble gas. Eleven electron barriers with those metals, seven of them Cr's, were then 0.77 eV off, or 0.43 without Cr on BN, which was 2.2 eV too low. Three more were stopped unfinished.", "properties": {"electron barrier": {"bar": "missed, with an error in a change of substrate of 0.63 eV, against a bar of 0.40 and 1.31 for predicting no change", "least_change_taken_as_resolved": "0.65 eV"}, "hole barrier": {"bar": "missed, with an error in a change of substrate of 0.80 eV, against a bar of 0.40 and 1.71 for predicting no change", "least_change_taken_as_resolved": "0.8 eV"}}, "failed": {"a barrier's change between two metals on one substrate": "an error of 0.44 eV, against a bar of 0.40 and 0.38 for predicting no change", "work of separation": "an error in a change of 1.04 J/m², against a bar of 0.45 and 0.54 for predicting no change"}}, "known_limit": "Against measurements of liquid metals on crystals with a gap, this method's works of separation did worse than predicting no change. They are those of ideal, clean faces, and can be many times the measured ones, above all on diamond, SiC and nitrides.", "warnings": ["Nothing tests how far the two crystals would react in time, or whether this interface could be grown. Other faces, endings or oxygen contents can give very different values."], "caution": "Some of these results are doubtful; see the notes after them.", "substrate": {"formula": "Ca2SnO4", "space_group": "Pbam", "lattice_lengths_A": [5.748, 9.68, 3.268], "face": "(010)", "cells_in_the_ending": 1, "outer_planes_before_relaxing": "CaO, CaO at 1.3 Å, O at 2.6 Å", "on_the_relaxed_bare_face": "each element's outermost atom lies at a depth of 0.0 Å for O, 0.0 Å for Ca and 2.9 Å for Sn", "hse06_gap_eV": 4.47, "r2scan_rvv10_gap_without_spin_orbit_coupling_eV": 3.46, "spin_orbit_coupling_included": true, "bare_ionisation_energy_eV": 6.05, "bare_electron_affinity_eV": 1.57}, "film": {"formula": "Sb", "space_group": "R-3m", "lattice_lengths_A": [4.33, 4.33, 11.337], "face": "(0001)", "cells_in_the_ending": 1, "outer_planes_before_relaxing": "Sb, Sb at 1.5 Å", "note": "The lattice lengths are the unstrained crystal's, and the bare levels the strained film's.", "bare_work_function_eV": 4.23}, "fit": "7 cells of Sb(0001) on 6 of Ca₂SnO₄(010), with [1-540] along [103], in 112.7 Å² and 224 atoms; the film is strained by +0.4% and −1.2% in the plane and +0.5% along its normal", "values": {"electron_barrier_eV": 0.96, "hole_barrier_eV": 3.52, "work_of_separation_J_per_m2": 0.53, "shortest_distance_across_A": 2.13, "interface_dipole_eV": 1.7}, "standard_errors": {}, "definitions": {"electron_barrier_eV": "The substrate's conduction edge less the Fermi level.", "hole_barrier_eV": "The Fermi level less the substrate's valence edge.", "work_of_separation_J_per_m2": "The energy to part the interface into two relaxed slabs, with the film still strained.", "shortest_distance_across_A": "The shortest distance between an atom of the substrate and one of the film.", "interface_dipole_eV": "How far joining raises the film's levels against the substrate's, from where a common vacuum level puts them."}, "search": ["the learned potential PET-MAD, with D3's dispersion, relaxed 48 placings of 3 pairs of endings, and has a work of separation of 0.65 J/m² for this one", "Ca₂SnO₄ ends, before relaxing and in one cell of its face, in CaO, CaO at 1.3 Å, O at 2.6 Å", "Sb ends, before relaxing and in one cell of its face, in Sb, Sb at 1.5 Å"], "other_endings": ["in the same DFT with Ca₂SnO₄ ending in O, Sn at 0.5 Å, O at 1.0 Å, CaO at 2.3 Å, which ranks 0.03 J/m² behind: electron barrier 1.37 eV, hole barrier 3.10 eV, dipole −0.57 eV and work of separation 0.50 J/m², with a bare ionisation energy of 7.90 eV for Ca₂SnO₄ and Sb–O nearest across (its joined cell's furthest atom, of Sb, moved 0.40 Å)", "in the same DFT with Ca₂SnO₄ ending in CaO, O at 1.4 Å, Sn at 1.9 Å, O at 2.3 Å, which ranks 0.09 J/m² behind: electron barrier 1.63 eV, hole barrier 2.85 eV, dipole +1.07 eV and work of separation 0.44 J/m², with a bare ionisation energy of 6.01 eV for Ca₂SnO₄ and Sb–O nearest across (its joined cell's furthest atom, of Sb, moved 0.77 Å)"], "bonding": "shortest distance across 2.13 Å (Sb–O, the film's atom first); contacts within 1.17 times their covalent radii and 0.7 Å of both atoms' shortest: Sb–O 1.8 per nm² at 2.13–2.18 Å, Sb–Ca 5.3 per nm² at 3.18–3.41 Å", "structure": {"cell_A": [[9.804, 5.748, 0.0], [-9.804, 5.748, 0.0], [0.0, 0.0, 48.0]], "symbols": "O Sn O Ca O O Ca O Sn O Ca O O Ca O Sn O Ca O O Ca O Sn O Ca O O Ca O Sn O Ca O O Ca O Sn O Ca O O Ca O Sn O Ca O O Ca O Sn O Ca O O Ca O Sn O Ca O O Ca O Sn O Ca O O Ca O Sn O Ca O O Ca O Sn O Ca O O Ca O Sn O Ca O O Ca O Sn O Ca O O Ca O Sn O Ca O O Ca O Sn O Ca O O Ca O Sn O Ca O O Ca O Sn O Ca O O Ca O Sn O Ca O O Ca O Sn O Ca O O Ca O Sn O Ca O O Ca O Sn O Ca O O Ca O Sn O Ca O O Ca O Sn O Ca O O Ca Sb Sb Sb Sb Sb Sb Sb Sb Sb Sb Sb Sb Sb Sb Sb Sb Sb Sb Sb Sb Sb Sb Sb Sb Sb Sb Sb Sb Sb Sb Sb Sb Sb Sb Sb Sb Sb Sb Sb Sb Sb Sb Sb Sb Sb Sb Sb Sb Sb Sb Sb Sb Sb Sb Sb Sb", "substrate_atoms": 168, "positions_from_the_learned_potential_A": [[-6.54, 6.83, 7.17], [-4.9, 5.71, 7.79], [3.27, 4.42, 8.15], [3.27, 2.47, 9.36], [-4.9, 6.54, 9.61], [4.9, 3.65, 10.62], [3.27, 5.34, 10.81], [-6.54, 7.32, 12.05], [-4.9, 8.62, 12.5], [3.27, 4.18, 12.97], [-6.54, 6.15, 14.26], [-4.9, 7.84, 14.37], [4.9, 4.96, 15.47], [3.27, 3.28, 15.58], [-6.54, 7.05, 16.86], [-4.9, 5.75, 17.34], [3.27, 4.44, 17.81], [3.27, 2.47, 19.1], [-4.9, 6.53, 19.21], [4.89, 3.66, 20.3], [3.26, 5.34, 20.39], [-6.54, 7.34, 21.71], [4.9, 2.9, 22.17], [3.24, 4.21, 22.64], [-6.55, 6.19, 23.92], [-4.9, 7.9, 24.07], [4.9, 5.04, 25.0], [3.36, 3.5, 25.11], [-3.27, 6.83, 7.17], [-1.63, 5.71, 7.79], [6.54, 4.42, 8.15], [-3.27, 8.22, 9.36], [-1.64, 6.54, 9.61], [-1.64, 9.4, 10.62], [6.53, 5.34, 10.81], [-3.27, 7.32, 12.05], [-1.63, 8.62, 12.5], [6.54, 4.18, 12.97], [-3.27, 6.15, 14.26], [-1.63, 7.84, 14.37], [8.17, 4.96, 15.47], [-3.27, 9.02, 15.58], [-3.27, 7.05, 16.86], [-1.63, 5.75, 17.34], [6.54, 4.44, 17.81], [-3.27, 8.22, 19.1], [-1.63, 6.53, 19.21], [-1.64, 9.4, 20.29], [6.54, 5.34, 20.41], [-3.28, 7.32, 21.71], [-1.65, 8.63, 22.17], [6.53, 4.18, 22.6], [-3.34, 6.21, 23.89], [-1.64, 7.84, 24.07], [8.17, 5.03, 24.96], [-3.24, 9.29, 25.14], [-0.0, 1.08, 7.17], [-8.17, 5.71, 7.79], [0.0, 4.42, 8.15], [-0.0, 2.47, 9.36], [-8.17, 6.54, 9.61], [1.63, 3.65, 10.62], [-0.0, 5.34, 10.81], [-0.0, 1.57, 12.05], [1.63, 2.87, 12.5], [-0.0, 4.18, 12.97], [-0.0, 0.4, 14.26], [1.63, 2.09, 14.37], [1.63, 4.96, 15.47], [-0.0, 3.28, 15.58], [-0.0, 1.31, 16.86], [-8.17, 5.75, 17.34], [-0.0, 4.44, 17.81], [-0.0, 2.47, 19.1], [-8.17, 6.53, 19.21], [1.62, 3.66, 20.31], [0.0, 5.35, 20.4], [0.0, 1.6, 21.73], [1.64, 2.89, 22.17], [0.01, 4.22, 22.71], [0.0, 0.44, 23.93], [1.65, 2.21, 24.1], [1.66, 5.12, 25.38], [0.01, 3.47, 25.07], [-0.0, 6.83, 7.17], [1.63, 5.71, 7.79], [0.0, 10.17, 8.15], [-0.0, 8.22, 9.36], [1.63, 6.54, 9.61], [1.63, 9.4, 10.62], [-0.0, 11.09, 10.81], [-0.0, 7.32, 12.05], [1.63, 8.62, 12.5], [-0.0, 9.93, 12.97], [-0.0, 6.15, 14.26], [1.63, 7.84, 14.37], [-8.17, 4.96, 15.47], [-0.0, 9.02, 15.58], [-0.0, 7.05, 16.86], [1.63, 5.75, 17.34], [-0.0, 10.19, 17.81], [-0.0, 8.22, 19.1], [1.63, 6.53, 19.21], [1.63, 9.4, 20.28], [-0.0, 11.09, 20.41], [-0.01, 7.31, 21.72], [1.64, 8.63, 22.15], [-0.0, 9.91, 22.6], [-0.01, 6.24, 23.89], [1.63, 7.83, 24.04], [-8.18, 5.03, 24.97], [0.0, 9.29, 25.05], [3.27, 6.83, 7.17], [4.9, 5.71, 7.79], [-6.54, 4.42, 8.15], [3.27, 8.22, 9.36], [4.9, 6.54, 9.61], [-4.9, 3.65, 10.62], [-6.54, 5.34, 10.81], [3.27, 7.32, 12.05], [4.9, 8.62, 12.5], [-6.54, 4.18, 12.97], [3.27, 6.15, 14.26], [4.9, 7.84, 14.37], [-4.9, 4.96, 15.47], [3.27, 9.02, 15.58], [3.27, 7.05, 16.86], [4.9, 5.75, 17.34], [-6.54, 4.44, 17.81], [3.27, 8.22, 19.1], [4.9, 6.53, 19.21], [-4.89, 3.67, 20.29], [-6.54, 5.35, 20.41], [3.28, 7.33, 21.68], [-4.9, 2.9, 22.15], [-6.54, 4.18, 22.6], [3.34, 6.2, 23.86], [4.89, 7.89, 24.04], [-4.89, 5.02, 25.0], [3.23, 9.28, 25.04], [6.54, 6.83, 7.17], [8.17, 5.71, 7.79], [-3.27, 4.42, 8.15], [-3.27, 2.47, 9.36], [8.17, 6.54, 9.61], [-1.64, 3.65, 10.62], [-3.27, 5.34, 10.81], [6.54, 7.32, 12.05], [-1.63, 2.87, 12.5], [-3.27, 4.18, 12.97], [6.54, 6.15, 14.26], [-1.63, 2.09, 14.37], [-1.63, 4.96, 15.47], [-3.27, 3.28, 15.58], [6.54, 7.05, 16.86], [8.17, 5.75, 17.34], [-3.27, 4.44, 17.81], [-3.27, 2.47, 19.1], [8.17, 6.53, 19.21], [-1.62, 3.67, 20.31], [-3.26, 5.35, 20.4], [6.55, 7.34, 21.71], [-1.63, 2.88, 22.17], [-3.24, 4.2, 22.64], [6.56, 6.18, 23.93], [-1.63, 2.2, 24.1], [-1.64, 5.06, 25.35], [-3.36, 3.46, 25.08], [0.15, 4.75, 40.83], [-2.19, 5.58, 39.31], [-0.34, 7.24, 36.98], [-2.68, 8.07, 35.48], [-2.21, 5.61, 33.21], [-0.35, 7.26, 31.72], [0.08, 4.91, 28.98], [-2.16, 5.71, 27.29], [-4.05, 3.93, 40.83], [-6.39, 4.76, 39.31], [-4.54, 6.42, 36.98], [-6.88, 7.25, 35.48], [-6.41, 4.79, 33.21], [-4.55, 6.42, 31.72], [-3.94, 4.02, 29.11], [-6.46, 4.81, 27.96], [-2.65, 8.03, 40.83], [4.81, 3.11, 39.31], [6.66, 4.78, 36.98], [4.32, 5.61, 35.48], [4.79, 3.14, 33.21], [6.64, 4.72, 31.64], [-2.66, 8.08, 29.55], [4.82, 3.11, 28.03], [1.55, 8.85, 40.83], [-0.79, 9.68, 39.31], [-8.74, 5.6, 36.98], [8.52, 6.43, 35.48], [-0.81, 9.71, 33.21], [-8.75, 5.51, 31.65], [1.54, 8.9, 29.47], [-0.83, 9.71, 28.09], [-6.85, 7.21, 40.83], [0.61, 2.29, 39.31], [2.46, 3.96, 36.98], [0.12, 4.79, 35.48], [0.59, 2.32, 33.21], [2.44, 3.97, 31.7], [-6.88, 7.23, 29.5], [0.59, 2.23, 27.95], [4.35, 5.57, 40.83], [2.01, 6.4, 39.31], [3.86, 8.06, 36.98], [1.52, 8.89, 35.48], [1.99, 6.43, 33.21], [3.88, 8.09, 31.7], [4.09, 5.7, 29.05], [1.87, 6.24, 27.12], [8.55, 6.39, 40.83], [6.21, 7.22, 39.31], [-1.74, 3.14, 36.98], [-4.08, 3.96, 35.48], [6.19, 7.25, 33.21], [-1.75, 3.14, 31.71], [8.43, 6.46, 29.41], [6.18, 7.2, 27.72]], "relaxed_positions_A": [[-6.54, 6.83, 7.17], [-4.9, 5.71, 7.79], [3.27, 4.42, 8.15], [3.27, 2.47, 9.36], [-4.9, 6.54, 9.61], [4.9, 3.65, 10.62], [3.27, 5.34, 10.81], [-6.54, 7.32, 12.05], [-4.9, 8.62, 12.5], [3.27, 4.18, 12.97], [-6.54, 6.15, 14.26], [-4.9, 7.84, 14.37], [4.9, 4.96, 15.47], [3.27, 3.28, 15.58], [-6.54, 7.05, 16.86], [-4.9, 5.75, 17.34], [3.27, 4.44, 17.81], [3.27, 2.47, 19.1], [-4.9, 6.53, 19.21], [4.89, 3.66, 20.3], [3.27, 5.34, 20.4], [-6.54, 7.33, 21.7], [4.9, 2.89, 22.17], [3.24, 4.2, 22.63], [-6.55, 6.17, 23.92], [-4.9, 7.89, 24.06], [4.9, 5.02, 24.98], [3.35, 3.48, 25.15], [-3.27, 6.83, 7.17], [-1.63, 5.71, 7.79], [6.54, 4.42, 8.15], [-3.27, 8.22, 9.36], [-1.64, 6.54, 9.61], [-1.64, 9.4, 10.62], [6.53, 5.34, 10.81], [-3.27, 7.32, 12.05], [-1.63, 8.62, 12.5], [6.54, 4.18, 12.97], [-3.27, 6.15, 14.26], [-1.63, 7.84, 14.37], [8.17, 4.96, 15.47], [-3.27, 9.02, 15.58], [-3.27, 7.05, 16.86], [-1.63, 5.75, 17.34], [6.54, 4.44, 17.81], [-3.27, 8.22, 19.1], [-1.63, 6.53, 19.21], [-1.64, 9.4, 20.29], [6.54, 5.34, 20.41], [-3.28, 7.32, 21.7], [-1.64, 8.63, 22.17], [6.53, 4.18, 22.59], [-3.33, 6.19, 23.9], [-1.64, 7.84, 24.07], [8.17, 5.01, 24.94], [-3.24, 9.27, 25.16], [-0.0, 1.08, 7.17], [-8.17, 5.71, 7.79], [0.0, 4.42, 8.15], [-0.0, 2.47, 9.36], [-8.17, 6.54, 9.61], [1.63, 3.65, 10.62], [-0.0, 5.34, 10.81], [0.0, 1.57, 12.05], [1.63, 2.87, 12.5], [0.0, 4.18, 12.97], [0.0, 0.4, 14.26], [1.63, 2.09, 14.37], [1.63, 4.96, 15.47], [0.0, 3.28, 15.58], [0.0, 1.31, 16.86], [-8.17, 5.75, 17.34], [0.0, 4.44, 17.81], [0.0, 2.47, 19.1], [-8.17, 6.53, 19.21], [1.62, 3.66, 20.3], [0.0, 5.35, 20.41], [0.01, 1.59, 21.71], [1.64, 2.88, 22.17], [0.01, 4.22, 22.69], [0.0, 0.43, 23.93], [1.65, 2.2, 24.09], [1.67, 5.1, 25.36], [0.01, 3.47, 25.08], [-0.0, 6.83, 7.17], [1.63, 5.71, 7.79], [0.0, 10.17, 8.15], [-0.0, 8.22, 9.36], [1.63, 6.54, 9.61], [1.63, 9.4, 10.62], [-0.0, 11.09, 10.81], [0.0, 7.32, 12.05], [1.63, 8.62, 12.5], [0.0, 9.93, 12.97], [0.0, 6.15, 14.26], [1.63, 7.84, 14.37], [-8.17, 4.96, 15.47], [0.0, 9.02, 15.58], [0.0, 7.05, 16.86], [1.63, 5.75, 17.34], [0.0, 10.19, 17.81], [0.0, 8.22, 19.1], [1.63, 6.53, 19.21], [1.63, 9.4, 20.28], [-0.0, 11.09, 20.41], [-0.01, 7.3, 21.71], [1.63, 8.62, 22.15], [-0.0, 9.91, 22.59], [-0.01, 6.23, 23.9], [1.63, 7.83, 24.04], [-8.18, 5.01, 24.95], [0.0, 9.28, 25.08], [3.27, 6.83, 7.17], [4.9, 5.71, 7.79], [-6.54, 4.42, 8.15], [3.27, 8.22, 9.36], [4.9, 6.54, 9.61], [-4.9, 3.65, 10.62], [-6.54, 5.34, 10.81], [3.27, 7.32, 12.05], [4.9, 8.62, 12.5], [-6.54, 4.18, 12.97], [3.27, 6.15, 14.26], [4.9, 7.84, 14.37], [-4.9, 4.96, 15.47], [3.27, 9.02, 15.58], [3.27, 7.05, 16.86], [4.9, 5.75, 17.34], [-6.54, 4.44, 17.81], [3.27, 8.22, 19.1], [4.9, 6.53, 19.21], [-4.89, 3.66, 20.29], [-6.54, 5.34, 20.41], [3.28, 7.32, 21.68], [-4.9, 2.89, 22.15], [-6.54, 4.17, 22.58], [3.33, 6.18, 23.87], [4.89, 7.88, 24.04], [-4.89, 5.0, 24.97], [3.24, 9.26, 25.08], [6.54, 6.83, 7.17], [8.17, 5.71, 7.79], [-3.27, 4.42, 8.15], [-3.27, 2.47, 9.36], [8.17, 6.54, 9.61], [-1.64, 3.65, 10.62], [-3.27, 5.34, 10.81], [6.54, 7.32, 12.05], [-1.63, 2.87, 12.5], [-3.27, 4.18, 12.97], [6.54, 6.15, 14.26], [-1.63, 2.09, 14.37], [-1.63, 4.96, 15.47], [-3.27, 3.28, 15.58], [6.54, 7.05, 16.86], [8.17, 5.75, 17.34], [-3.27, 4.44, 17.81], [-3.27, 2.47, 19.1], [8.17, 6.53, 19.21], [-1.62, 3.66, 20.3], [-3.26, 5.35, 20.41], [6.55, 7.33, 21.69], [-1.63, 2.88, 22.17], [-3.24, 4.19, 22.63], [6.55, 6.17, 23.92], [-1.63, 2.19, 24.08], [-1.65, 5.04, 25.31], [-3.35, 3.45, 25.08], [0.14, 4.77, 40.84], [-2.21, 5.59, 39.33], [-0.35, 7.26, 36.99], [-2.69, 8.09, 35.49], [-2.23, 5.62, 33.22], [-0.36, 7.29, 31.73], [0.05, 4.92, 28.91], [-2.21, 5.78, 27.27], [-4.07, 3.94, 40.84], [-6.41, 4.77, 39.33], [-4.56, 6.44, 36.99], [-6.89, 7.27, 35.49], [-6.43, 4.8, 33.22], [-4.57, 6.45, 31.73], [-3.97, 4.05, 29.15], [-6.51, 4.8, 28.03], [-2.67, 8.05, 40.84], [4.8, 3.13, 39.33], [6.65, 4.8, 36.99], [4.31, 5.62, 35.49], [4.78, 3.16, 33.22], [6.63, 4.76, 31.65], [-2.64, 8.0, 29.6], [4.85, 3.09, 28.07], [1.54, 8.87, 40.84], [-0.81, 9.7, 39.33], [-8.76, 5.62, 36.99], [8.51, 6.45, 35.49], [-0.83, 9.73, 33.22], [-8.76, 5.56, 31.66], [1.56, 8.79, 29.51], [-0.83, 9.68, 28.17], [-6.87, 7.23, 40.84], [0.59, 2.31, 39.33], [2.45, 3.97, 36.99], [0.11, 4.8, 35.49], [0.57, 2.34, 33.22], [2.42, 3.99, 31.7], [-6.88, 7.27, 29.54], [0.59, 2.21, 27.94], [4.34, 5.59, 40.84], [2.0, 6.41, 39.33], [3.85, 8.08, 36.99], [1.51, 8.91, 35.49], [1.98, 6.45, 33.22], [3.85, 8.12, 31.7], [4.08, 5.7, 29.07], [1.87, 6.3, 27.11], [8.54, 6.41, 40.84], [6.2, 7.24, 39.33], [-1.75, 3.15, 36.99], [-4.09, 3.98, 35.49], [6.18, 7.27, 33.22], [-1.77, 3.17, 31.71], [8.43, 6.47, 29.45], [6.17, 7.23, 27.77]], "largest_force_eV_per_A": 0.025}, "notes_on_the_results": {"warnings": ["Sb has few states at its Fermi level, which its faces, strain or doping can therefore move, and it's calculated without spin–orbit coupling."]}, "run_times": ["structure search with the learned potential PET-MAD and D3 (224 atoms): 414 s on 16 vCPUs (AMD EPYC).", "r²SCAN+rVV10 potentials and edges of a bulk crystal in our DFT code (14 atoms): 17 s on 16 vCPUs (Intel Xeon).", "HSE06 band edges of a bulk crystal in our DFT code (14 atoms): 13 s on 16 vCPUs (AMD EPYC).", "r²SCAN+rVV10 relaxation of a slab in our DFT code, 7 runs (56 to 224 atoms): 86 to 2,293 s each on 16 vCPUs (AMD EPYC, Intel Xeon).", "r²SCAN+rVV10 single point of a slab in our DFT code, 3 runs (224 atoms): 389 to 494 s each on 60 vCPUs (AMD EPYC, Intel Xeon).", "r²SCAN+rVV10 single point of a slab in our DFT code, 4 runs (56 to 168 atoms): 77 to 395 s each on 16 vCPUs (AMD EPYC, Intel Xeon)."]}